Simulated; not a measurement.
{"formula": "Fr2CuVS4", "space_group": "Fddd", "property": "Bader charges", "method": {"name": "r²SCAN+rVV10, with Bader's analysis of the density", "program": "our DFT code", "known_error": "In our tests on over 100 crystals, our DFT code's and VASP's mean charges of an element differed by 0.01 e in the median, and by about 0.3 e at most, in perchlorates, where our DFT code's match a calculation with all the electrons."}, "notes": ["A Bader charge is not an oxidation state: in a salt it's usually smaller, and in an alloy it also counts how the atoms share the space.", "Our own script averages the atoms' charges, and gives any maximum of the density on a bond between two like atoms of a non-metal or metalloid to those atoms.", "The values leave out spin–orbit coupling.", "The remaining notes are on the crystal's structure and ground state.", "Nearly all the compounds of Fr from which the hull is built are copies of like elements' compounds, so a missing competing phase is likelier than usual.", "r²SCAN+rVV10 puts Cu's and Ag's filled d levels too high, so such a compound's gap is typically 0.6 to 1.1 eV too narrow, and can close."], "values": {"mean_charges_e": {"Fr": 0.84, "Cu": 0.51, "V": 1.58, "S": -0.94}, "mean_basin_volumes_Å3": {"Fr": 41.7, "Cu": 13.4, "V": 9.6, "S": 32.3}}, "structure": {"origin_choice": 2, "cell": {"a": 5.434, "b": 14.225, "c": 24.41}, "sites": [["Fr", "16g", 0.125, 0.125, 0.3008], ["Cu", "8a", 0.125, 0.125, 0.125], ["V", "8b", 0.125, 0.125, 0.625], ["S", "32h", 0.1074, 0.2864, 0.8246]], "relaxed_in": "r²SCAN+rVV10", "starting_structure": "a guess, made by putting other elements into another crystal's structure, with its cell estimated from like compounds, by learned potentials and a fit to DFT's volumes"}, "ground_state": {"method": "r²SCAN+rVV10", "program": "our DFT code", "energy_above_hull_meV_per_atom": 0, "magnetic_order": "none"}, "run_times": {"this_property": ["Our DFT code, r²SCAN+rVV10 single point with Bader charges (16 atoms, 80 k-points): 2.6 min on 4 vCPUs (Intel Xeon)."]}}